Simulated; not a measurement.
{"formula": "MgHf4Pd15", "space_group": "P4/mmm", "property": "Bader charges", "method": {"name": "r²SCAN, with Bader's analysis of the density", "program": "our DFT code", "known_error": "In our tests on over 100 crystals, our DFT code's and VASP's mean charges of an element differed by 0.01 e in the median, and by about 0.3 e at most, in perchlorates, where our DFT code's match a calculation with all the electrons."}, "notes": ["Sites are numbered by element in the order of the structure's list, and are given only where an element's atoms differ by 0.05 e or more.", "A Bader charge is not an oxidation state: in a salt it's usually smaller, and in an alloy it also counts how the atoms share the space.", "Our own script averages the atoms' charges, and gives any maximum of the density on a bond between two like atoms of a non-metal or metalloid to those atoms.", "Electrons between the atoms, as in an electride, count as an atom's unless the density has a maximum there.", "The values leave out spin–orbit coupling."], "values": {"mean_charges_e": {"Mg": 1.6, "Hf": 1.84, "Pd": -0.6}, "charges_of_unlike_sites_e": {"Pd1": -0.63, "Pd2": -0.6, "Pd3": -0.58, "Pd4": -0.6, "Pd5": -0.61, "Pd6": -0.59}, "mean_basin_volumes_Å3": {"Mg": 5.6, "Hf": 12.4, "Pd": 17.2}}, "structure": {"cell": {"a": 3.975, "c": 19.858}, "sites": [["Mg", "1a", 0, 0, 0], ["Hf", "2g", 0, 0, 0.1946], ["Hf", "2g", 0, 0, 0.3988], ["Pd", "1c", 0.5, 0.5, 0], ["Pd", "2e", 0, 0.5, 0.5], ["Pd", "2h", 0.5, 0.5, 0.2012], ["Pd", "2h", 0.5, 0.5, 0.4004], ["Pd", "4i", 0, 0.5, 0.1008], ["Pd", "4i", 0, 0.5, 0.3005]], "relaxed_in": "r²SCAN", "starting_structure": "a guess, made by putting other elements into another crystal's structure, and relaxing or resizing it with learned potentials"}, "ground_state": {"method": "r²SCAN", "program": "our DFT code", "energy_above_hull_meV_per_atom": 0, "magnetic_order": "none"}, "run_times": {"this_property": ["Our DFT code, r²SCAN single point with Bader charges (20 atoms, 676 k-points): 53 s on 16 vCPUs (Intel Xeon)."]}}